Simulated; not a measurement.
{"formula": "Sc12Co5Te", "space_group": "Immm", "property": "plasma frequency and Fermi velocity", "method": {"name": "r²SCAN", "program": "The DFT code and BoltzTraP2 26.3.1", "known_error": "In our tests on 28 metals, its plasma frequencies missed the measured ones by 13% in the median and were mostly too high, most of all in the magnets Fe and FeSn, at 1.7 and 2.6 times the measured."}, "notes": ["BoltzTraP2 interpolated the bands from 729 irreducible k-points. The sums over the Fermi surface are at 300 K, without spin–orbit coupling. The plasma frequency is Drude's, unscreened. All electrons are taken to have one mean free path λ, which isn't calculated. Correlations that make electrons heavier are left out.", "These are the figures of the magnetic order that is given, and can change much with that order.", "The remaining notes are on the crystal's structure and ground state.", "r²SCAN can give a metal moments that are too large, or that the real one lacks, and can choose the wrong order."], "structure": {"cell": {"a": 8.864, "b": 8.704, "c": 9.119}, "sites": [["Sc", "8l", 0, 0.3114, 0.3198], ["Sc", "8m", 0.1999, 0, 0.2217], ["Sc", "8n", 0.1782, 0.2735, 0], ["Co", "2a", 0, 0, 0], ["Co", "4e", 0.3471, 0, 0], ["Co", "4j", 0.5, 0, 0.3818], ["Te", "2c", 0.5, 0.5, 0]], "relaxed_in": "r²SCAN", "starting_structure": "a guess, made by putting other elements into another crystal's structure, and relaxing or resizing it with learned potentials"}, "values": {"plasma_frequency_eV": 1.4, "rms_fermi_velocity_1e5_m_per_s": 1.91, "resistivity_times_mean_free_path_1e-16_ohm_m2": 53.2, "lowest_plasma_frequency_eV": 1.32, "highest_plasma_frequency_eV": 1.5, "resistivity_times_mean_free_path_along_best_axis_1e-16_ohm_m2": 43.6, "resistivity_times_mean_free_path_along_worst_axis_1e-16_ohm_m2": 65.6, "spin_polarisation_of_current_percent": 49}, "ground_state": {"method": "r²SCAN", "program": "dft", "energy_above_hull_meV_per_atom": 4, "magnetic_order": "ferrimagnetic"}, "notes_on_the_results": {"notes": ["The plasma frequency is 1.50 eV along b, 1.36 along a and 1.32 along c, with a root mean square of 1.40.", "The resistivity times λ is 43.6 × 10⁻¹⁶ Ω m² along b, 54.9 along c and 65.6 along a, with a harmonic mean of 53.2.", "The mean plasma frequency is 1.20 eV for the majority spin and 0.71 eV for the minority spin, which add in squares. In these sums the two spins have 0.31 and 0.09 states per eV and atom, with root-mean-square velocities of 1.86 and 2.07 × 10⁵ m/s. With one relaxation time, the current's spin polarisation is 49%, in favour of the majority spin."]}, "run_times": {"this_property": ["r²SCAN single point with band energies, 8 runs (18 atoms, 256 k-points, spin-polarised): from 62 s (bands at 365 k-points) to 4.1 min (bands at 320 k-points) on 16 vCPUs, summing to 16 min.", "BoltzTraP2, band interpolation and Boltzmann transport, 4 runs (18 atoms, 20 bands): from 6 s (46 irreducible k-points) to 7 s (729 irreducible k-points) on 4 vCPUs (AMD EPYC), summing to 26 s.", "Together these used 4.2 vCPU-hours."]}}